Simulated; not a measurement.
{"formula": "Cu2CmO4", "space_group": "I4_1/a", "property": "effective masses", "method": {"name": "r²SCAN without spin–orbit coupling or phonons, as the bare bands' conductivity masses, averaged over each edge's carriers at 300 K", "program": "The DFT code and BoltzTraP2 26.3.1"}, "notes": ["A carrier's mass is the harmonic mean over directions.", "The distance to the next band is the least at one k-point, among the states within 0.1 eV of the edge.", "The masses are averaged over magnetic domains.", "The moments are held in their order, which a real crystal may have lost at 300 K. Another order, even of nearly the same energy, can halve or double a heavy mass.", "In reality an actinide's 5f bands are much changed by spin–orbit coupling and by correlation, which are left out, so the figures for any edge that is made of them are only a rough guide.", "Coordinates of k are in the reciprocal axes of the conventional cell.", "The remaining notes are on the crystal's structure and ground state.", "Nearly all the compounds of Cm from which the hull is built are copies of like elements' compounds, so a missing competing phase is likelier than usual.", "r²SCAN can choose the wrong magnetic order, or give one to a crystal that really has none."], "caution": "Some of these results are doubtful; see the notes after them.", "values": {"electron_mass_mₑ": 1.3, "electron_masses_by_direction_mₑ": {"in the ab plane": 1.6, "along c": 1.0}, "electron_density_of_states_mass_mₑ": 2.0, "effective_density_of_conduction_states_at_300_K_per_cm3": 7.2e+19, "conduction_bottom_at": "zone-boundary point k = (0, 0, 1)", "distance_to_the_next_conduction_band_of_its_spin_eV": 0.42, "hole_mass_mₑ": 8.0, "hole_masses_by_direction_mₑ": {"in the ab plane": 12, "along c": 4.7}, "hole_density_of_states_mass_mₑ": 11, "effective_density_of_valence_states_at_300_K_per_cm3": 9.1e+20, "valence_top_at": "near k = (0.1, 0.22, 0.71)", "distance_to_the_next_valence_band_of_its_spin_eV": 0.35}, "structure": {"origin_choice": 2, "cell": {"a": 5.754, "c": 9.667}, "sites": [["Cu", "8c", 0, 0, 0], ["Cm", "4b", 0, 0.25, 0.625], ["O", "16f", 0.144, 0.0328, 0.8243]], "relaxed_in": "r²SCAN", "starting_structure": "a guess, made by putting other elements into another crystal's structure, with its cell estimated from like compounds, by learned potentials and a fit to DFT's volumes"}, "ground_state": {"method": "r²SCAN", "program": "dft", "energy_above_hull_meV_per_atom": 0, "magnetic_order": "antiferromagnetic", "kind_of_order_is_decided_in_this_method": false}, "notes_on_the_results": {"notes": ["The gap of these bands, 0.42 eV, is well under HSE06's, 1.79, so their edges may be other states than the real ones, or have other shapes.", "The real crystal may be a metal, without these band edges.", "The remaining notes are on the crystal's structure and ground state.", "The magnetic order is undecided, since the runs disagree on how the lowest states rank.", "In its magnetic order, a distortion strains the crystal by up to 1.5% and shifts atoms by up to 0.05 Å, which is averaged out in the structure that is given.", "Without a U, the gap in r²SCAN of a compound with moments on an open d shell can be several times too narrow."], "on_the_method": {"known_error": "We have no test on magnets or on bands as narrow as its holes', whose masses depend strongly on the functional, and whose real carriers often hop as small polarons."}}, "run_times": {"this_property": ["r²SCAN single point with band energies, 6 runs (14 atoms, 245 k-points, spin-polarised): from 2.6 min (bands at 151 k-points) to 6.3 min (bands at 320 k-points) on 16 vCPUs (Intel Xeon), summing to 23 min.", "BoltzTraP2, band interpolation and Boltzmann transport (14 atoms, 8 bands, 668 irreducible k-points): 13 s on 4 vCPUs (Intel Xeon).", "Together these used 6.0 vCPU-hours."]}}